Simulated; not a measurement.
{"material": "perovskite CaTiO₃ with 2 Na for Ca and 2 Ta for Ti in 8 formula units, with its cations in a quasi-random order, stress-free", "wanted": "its energy against competing phases", "series": ["perovskite ATiO₃ with 2 Na for A and 2 Ta for Ti in 8 formula units, with its cations in a quasi-random order, stress-free: A changes", "perovskite CaTiO₃ with 2 M for Ca and 2 Ta for Ti in 8 formula units, with its cations in a quasi-random order, stress-free: M changes", "perovskite CaTiO₃ with n times 1 Na for Ca and 1 Ta for Ti, with its cations in a quasi-random order, stress-free: the share changes", "perovskite CaTiO₃ with 2 Na for Ca and 2 M for Ti in 8 formula units, with its cations in a quasi-random order, stress-free: M changes", "perovskite CaTiO₃ with 2 Na for Ca in 8 formula units, made neutral, with its cations in a quasi-random order, stress-free: what makes it neutral changes"], "method": "Plane-wave PAW DFT in VASP 6.6.1 (a patched build, r10 and r13), at 0 K and without spin, in a neutral periodic cell, Ca₆Na₂Ti₆Ta₂O₂₄. It has a cutoff of 600 eV, mostly the GW potentials, a correction for Pulay stress, and 8 k-points, moved a quarter of a step off Γ. Its cations' order is the one in that cell whose pair correlations are nearest to a random alloy's. The learned potential PET-MAD searched for distortions from 34 shaken starts, and PBEsol relaxed its lowest 3 minima and went on from the lowest. As the cell repeats, its added Na and Ta atoms form endless rows of sites under 4 Å apart. Each functional relaxed the atoms and the lattice itself, and went on downhill wherever a vibration at Γ was unstable, alone or with a strain, whose stiffness was taken from the learned potential. So only distortions with this cell's period were tried. Each other phase has its own search and relaxations, in a cell and on a k-mesh of its own. HSE06's energies are for the r²SCAN+rVV10 structures, as PBEsol's on a fine k-mesh plus the hybrid's change from it on a coarse one.", "definitions": "A formula unit is that of the undoped host, CaTiO₃, with its share of any added or missing atoms. Energies have no zero-point or thermal part, and no surfaces. A cell's framework is the bonds of the cations on Ti's sites, up to 1.3 times each one's mean length. The cell counts as its phase while it keeps most of the ideal framework's bonds, gains few others, and keeps roughly its shape, so it may be tilted, distorted, or rebuilt around a dopant. Coordinations are Hoppe's effective ones. Other compounds of these elements, which weren't tried, may lie lower.", "known_errors": ["These energies have no check against measurements for such oxides.", "In four cases, finer k-meshes moved these energies by up to 1.5 meV per formula unit (6% of that difference), and HSE06's by up to 4 meV (1% of that one).", "A doped cell is one arrangement, and not an average over them. So the arrangement, and the cell's shape, can decide the sign of a change, and of a trend with the share.", "The learned potential slightly favours polar forms. Of the first 135 cells that were searched again from another seed, two ended lower, by 1 and 4 meV per formula unit. "], "a_formula_unit_could_split_into": {"perovskite CaTiO₃": 0.75, "perovskite NaTaO₃": 0.25}, "its energy over the compounds into which it could split, in meV per formula unit": {"r²SCAN+rVV10": 39.4, "PBEsol": 36.5, "LDA": 41.8, "HSE06": 31.3, "methods_agree_on_the_sign": "yes"}, "each_phase_in_r²SCAN+rVV10": {"perovskite": {"space_group": "P1", "a_b_c_A": [3.841, 3.824, 3.825], "volume_per_formula_unit_A3": 56.17, "mean_bond_A_and_coordination": {"Na": [2.518, 7.3], "Ca": [2.462, 7.7], "Ti": [1.948, 5.8], "Ta": [1.974, 6.0]}, "framework's_bonds": {"ideal": 48, "lost": 0, "new": 0}, "largest_shift_from_an_ideal_site_A": 0.54, "HSE06_gap_eV": 4.06}, "perovskite CaTiO₃": {"space_group": "Pnma", "a_b_c_A": [3.813, 3.813, 3.802], "volume_per_formula_unit_A3": 55.25, "mean_bond_A_and_coordination": {"Ca": [2.462, 7.7], "Ti": [1.953, 6.0]}, "framework's_bonds": {"ideal": 24, "lost": 0, "new": 0}, "largest_shift_from_an_ideal_site_A": 0.44, "HSE06_gap_eV": 3.97}, "perovskite NaTaO₃": {"space_group": "Pnma", "a_b_c_A": [3.866, 3.866, 3.871], "volume_per_formula_unit_A3": 57.84, "mean_bond_A_and_coordination": {"Na": [2.517, 7.7], "Ta": [1.979, 6.0]}, "framework's_bonds": {"ideal": 24, "lost": 0, "new": 0}, "largest_shift_from_an_ideal_site_A": 0.43, "HSE06_gap_eV": 4.28}}, "run_times": ["a search with the learned potential PET-MAD, 3 runs (20 to 40 atoms): 93 to 260 s each on 16 vCPUs (AMD EPYC).", "PBEsol relaxation in VASP, 4 runs (40 atoms): 245 to 635 s each on 32 vCPUs (AMD EPYC, Intel Xeon).", "PBEsol forces on displaced atoms in VASP, 13 runs (40 atoms): 1,050 to 2,595 s each on 32 vCPUs (AMD EPYC, Intel Xeon).", "r²SCAN+rVV10 relaxation in VASP, 2 runs (40 atoms): 1,009 to 1,374 s each on 32 vCPUs (AMD EPYC).", "PBEsol permittivity and Born charges by perturbation theory in VASP, 2 runs (40 atoms): 2,251 to 2,299 s each on 32 vCPUs (AMD EPYC, Intel Xeon).", "r²SCAN+rVV10 forces on displaced atoms in VASP, 13 runs (40 atoms): 655 to 1,890 s each on 32 vCPUs (AMD EPYC, Intel Xeon).", "r²SCAN+rVV10 forces on a crystal that slides across the grid in VASP, 7 runs (20 to 40 atoms): 260 to 2,977 s each on 16 vCPUs (AMD EPYC, Intel Xeon).", "r²SCAN+rVV10 relaxation under constant forces in VASP, 4 runs (40 atoms): 1,010 to 1,603 s each on 32 vCPUs (AMD EPYC, Intel Xeon).", "r²SCAN+rVV10 levels on a fine mesh in VASP (40 atoms): 1,360 s on 32 vCPUs (AMD EPYC).", "PBEsol relaxation under constant forces in VASP, 2 runs (40 atoms): 597 to 750 s each on 32 vCPUs (AMD EPYC).", "PBEsol levels on a fine mesh in VASP, 2 runs (40 atoms): 682 to 791 s each on 32 vCPUs (AMD EPYC).", "LDA relaxation in VASP (40 atoms): 779 s on 32 vCPUs (AMD EPYC).", "LDA forces on displaced atoms in VASP, 6 runs (40 atoms): 286 to 1,270 s each on 32 vCPUs (AMD EPYC).", "LDA permittivity and Born charges by perturbation theory in VASP (40 atoms): 2,422 s on 32 vCPUs (Intel Xeon).", "LDA relaxation under constant forces in VASP, 2 runs (40 atoms): 445 to 768 s each on 32 vCPUs (AMD EPYC, Intel Xeon).", "LDA levels on a fine mesh in VASP (40 atoms): 733 s on 32 vCPUs (Intel Xeon).", "HSE06 single point in VASP, 3 runs (20 to 40 atoms): 455 to 2,752 s each on 32 vCPUs (AMD EPYC).", "dielectric-dependent hybrid single point in VASP (40 atoms): 1,310 s on 32 vCPUs (AMD EPYC).", "PBEsol relaxation in VASP, 5 runs (20 atoms): 74 to 219 s each on 16 vCPUs (AMD EPYC, Intel Xeon).", "PBEsol forces on displaced atoms in VASP, 4 runs (20 atoms): 404 to 636 s each on 16 vCPUs (AMD EPYC, Intel Xeon).", "r²SCAN+rVV10 relaxation in VASP, 2 runs (20 atoms): 630 to 1,005 s each on 16 vCPUs (AMD EPYC).", "PBEsol permittivity and Born charges by perturbation theory in VASP, 2 runs (20 atoms): 524 to 872 s each on 16 vCPUs (AMD EPYC).", "r²SCAN+rVV10 forces on displaced atoms in VASP, 6 runs (20 atoms): 498 to 1,066 s each on 16 vCPUs (AMD EPYC, Intel Xeon).", "LDA relaxation in VASP, 2 runs (20 atoms): 141 to 160 s each on 16 vCPUs (AMD EPYC).", "LDA forces on displaced atoms in VASP, 3 runs (20 atoms): 151 to 623 s each on 16 vCPUs (AMD EPYC).", "PBEsol levels on a fine mesh in VASP, 2 runs (20 atoms): 107 to 158 s each on 16 vCPUs (AMD EPYC, Intel Xeon)."]}